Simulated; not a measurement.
{"formula": "Hg3ZrS2F6", "space_group": "P-3m1", "property": "elastic stiffness", "method": {"name": "r²SCAN, from the stresses under strains of about 1% with the atoms relaxed, at 0 K", "program": "dft", "known_error": "In our tests of r²SCAN on semiconductors and insulators without moments, the bulk modulus was typically 6% from the measured one (167 crystals), and the shear modulus 4%, mostly too high (57)."}, "notes": ["The constants are the independent ones, in Voigt's notation, with x along a and y in the plane of a and b.", "The first three moduli are a polycrystal's, as Hill's means of Reuss's and Voigt's bounds, and they give the sound speeds and the Debye temperature. The hydrostatic bulk modulus is a single crystal's, in the limit of zero pressure. The minimum conductivity is Cahill's estimate of what vibrations alone would carry in the same solid fully disordered, at high temperature, and isn't the crystal's.", "An elastically stable crystal can still have unstable vibrations.", "The values leave out spin–orbit coupling.", "The remaining notes are on the crystal's structure and ground state.", "The gap of a halide in r²SCAN is typically 25 to 35% too narrow, by our tests."], "structure": {"cell": {"a": 7.203, "c": 5.077}, "sites": [["Hg", "3e", 0.5, 0, 0], ["Zr", "1b", 0, 0, 0.5], ["S", "2d", "1/3", "2/3", 0.2312], ["F", "6i", 0.1335, 0.8665, 0.7249]], "relaxed_in": "r²SCAN", "starting_structure": "a guess, made by putting other elements into another crystal's structure, and relaxing or resizing it with learned potentials"}, "values": {"bulk_modulus_GPa": 32.3, "shear_modulus_GPa": 14.3, "young_modulus_GPa": 37.5, "poisson_ratio": 0.31, "elastically_stable": true, "elastic_constants_GPa": {"C11": 66.7, "C12": 34.0, "C13": 25.4, "C33": 28.0, "C44": 19.1, "C14": 5.3}, "density_g_per_cm3": 6.34, "hydrostatic_bulk_modulus_GPa": 27.7, "bulk_modulus_bounds_GPa": [27.7, 36.8], "shear_modulus_bounds_GPa": [12.7, 16.0], "universal_anisotropy_index": 1.6, "bulk_over_shear_modulus": 2.25, "young_moduli_along_x_y_z_GPa": [38.5, 38.5, 15.2], "linear_compressibilities_along_x_y_z_per_TPa": [1.7, 1.7, 32.6], "longitudinal_sound_speed_km_per_s": 2.85, "transverse_sound_speed_km_per_s": 1.5, "mean_sound_speed_km_per_s": 1.68, "debye_temperature_K": 188, "minimum_lattice_thermal_conductivity_W_per_m_K": 0.46}, "ground_state": {"method": "r²SCAN", "program": "dft", "energy_above_hull_meV_per_atom": 0, "magnetic_order": "none"}, "run_times": {"this_property": ["r²SCAN relaxation in a fixed cell for the elastic constants, 4 runs (12 atoms, 96 k-points, 4 steps): 9 to 14 s each on 16 vCPUs (Intel Xeon), summing to 46 s.", "r²SCAN relaxation in a fixed cell for the elastic constants (12 atoms, 96 k-points, 1 step): 9 s on 4 vCPUs (Intel Xeon).", "Together these used 13 vCPU-minutes."]}}